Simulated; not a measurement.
{"reaction": "Si(CH3)2(N(CH3)2)2 + Si(OH)(OSiH3)3 → Si(OH)(CH3)2(N(CH3)2) + Si(OSiH3)3(N(CH3)2)", "site": "Si(OH)(OSiH3)3 stands for a lone silanol. The surface is silica.", "what": "Exchange. It breaks Si–N and Si–O, and makes Si–O and Si–N.", "about": "In area-selective deposition, unwanted growth often starts at a few sites or flaws of the surface that should stay bare. This is one first reaction at such a site, of a precursor, a fragment of one, an inhibitor, a co-reactant or a by-product. The second reactant is a small molecule that stands for one site of a surface, and its other groups only cap the bonds that would go on into the solid. It's free in the gas, so it lacks the solid's stiffness, crowding and neighbouring sites, and a cap that bends round and binds can set a value or a trend. Each molecule is taken as a monomer, though some dimerise, as many of Al's do. The entropies and rates are those of two free molecules, so they don't give a chance of sticking to a surface. The reaction was listed by rule, so the same pair may react faster in another way, and its molecules may never have been made. A complex may be held by a cap, and needn't be the lowest. Formulas show which atoms were joined at the start, and no multiple bonds.", "method": {"program": "PySCF 2.15.1, in Gaussian basis sets with density fitting. Elements beyond Kr have scalar-relativistic core potentials, and lighter ones no relativity.", "search": "The learned potential OrbMol-v2 searched each molecule's shapes, conformers and spins. It sought the path from random guesses with the bonds half made, and by drawing the free molecules together, and followed each saddle down on both sides. Isomers of one complex are taken to interconvert freely.", "structures": "The lowest few forms of each molecule and the lowest path's saddles were relaxed in ωB97X-D3(BJ), in def2-TZVP with def2-SVP on C and H. So were that path's intermediates, and the reactants' complex and the deepest one where the potential binds them by over 34 kJ/mol, in one whole spin. That functional also gave the harmonic vibrations (by finite differences), the dipoles, the Mayer bond orders and the Hirshfeld charges, whose free atoms are spherical, spin-restricted Hartree–Fock ones.", "energies": "Single points on those structures in def2-TZVPD, with no counterpoise correction. ωB97M-V is the main method, and each molecule has the spin that is lowest in it. Open shells are unrestricted, and so is a singlet saddle, pair's complex or molecule with a partly filled d shell, where ωB97X-D3(BJ) finds that lower. Those states were tested for stability only in that functional, from which the others start. The d⁰ molecules of Cr, Ru and Os were tested too, unless a doubt says otherwise, but are taken as open shells only where all four functionals prefer that by 8 kJ/mol or more, since exact exchange favours it. Other singlet molecules are restricted and untested. r²SCAN has no exact exchange, and usually puts barriers too low. Spin–orbit coupling is left out, but for the levels of free O, OH and halogen atoms, which are from separate first-order PBE0 runs in our DFT code.", "thermal_terms": "Ideal gases at 1 bar, of rigid rotors with unscaled harmonic vibrations, each in one conformer. The entropy of modes under about 100 cm⁻¹ is damped by Grimme's formula. All the methods share these terms.", "rates": "Transition-state theory from the free reactants over each saddle, with Eckart's tunnelling. That is in series with their meeting, as hard spheres 5 Å across, and with the products' parting, by detailed balance with such a meeting (or for a single product, with its falling apart at kT/h). They're forward rates, in the limit of high pressure, with any complex in a steady state. An error of 10 kJ/mol changes one eightfold at 300 °C. The shared entropies' error can be tenfold too, and isn't in the spread."}, "known_errors": ["Against measurements on small molecules, ωB97M-V missed three of our five marks. Its reaction enthalpies are off by 7 kJ/mol on average (8%) in 27 cases with no transition metal, which passed, and by 20 (24%) in 14 with one, which missed. Its 16 rates of abstraction are off threefold on average, which passed. Its 12 other rates are off twentyfold, and their changes between like cases by 106%, which missed. The worst are its only two of transition metals: Ti(NMe2)4 with NH3 is ten million times too slow, for no known reason, and Fe(CO)4 with H2, which changes spin, 20,000 times too fast. Its 20 activation energies are off by 7 kJ/mol (42%), which missed. In that order CCSD(T), which lacks that Ti case, is off by 6%, 16%, elevenfold, eightfold and 21%. Four more cases have no calculated rate. Nearly all the rates are of silanes and germanes, and none is of Mo, W, Ru, Rh or Ir, nor of an exchange between centres, a silylation, an addition to an oxo or a transfer of O.", "In 47 random cases with a rate, most of them small, a separate search from other random starts gave one over ten times higher in 1 (2%), by 300,000 times, and over ten times lower in 2.", "DFT refines only the potential's lowest saddle for a stage, unless that fails. ", "No site's model was checked against a measurement on a surface. So a small difference between two sites may be chance."], "molecules": {"Si(CH3)2(N(CH3)2)2": {"spin": "singlet", "reacting_bonds": ["Si–N 1.73 Å, order 1.09"], "charges_e": ["Si +0.43"], "dipole_D": 0.1, "symmetry_number": 2}, "Si(OH)(OSiH3)3": {"spin": "singlet", "reacting_bonds": ["Si–O 1.63 Å, order 1.34"], "charges_e": ["Si +0.61"], "dipole_D": 0.85, "symmetry_number": 1}, "Si(OH)(CH3)2(N(CH3)2)": {"spin": "singlet", "reacting_bonds": ["Si–O 1.66 Å, order 1.20"], "charges_e": ["Si +0.45"], "dipole_D": 1.5, "symmetry_number": 1}, "Si(OSiH3)3(N(CH3)2)": {"spin": "singlet", "reacting_bonds": ["Si–N 1.69 Å, order 1.21"], "charges_e": ["Si +0.57"], "dipole_D": 1.27, "symmetry_number": 1}}, "reaction_enthalpy_at_298_K_kJ_mol": {"ωB97M-V": -4.9, "PW6B95-D3(BJ)": -5.4, "PBE0-D3(BJ)": -5.0, "r²SCAN-D4": -4.9, "range": "0.5 kJ/mol, of values near zero", "signs": "agree"}, "of_which_zero_point_kJ_mol": 1.2, "reaction_entropy_at_298_K_J_mol_K": 0.1, "ωB97M-V_reaction_free_energy_at_1_bar_kJ_mol": {"100 °C": -5.3, "200 °C": -5.8, "300 °C": -6.3, "400 °C": -7.0}, "paths": [{"whole_spin": "singlet", "tries": 224, "path": "The lowest found. A lower one may exist.", "stages": [{"saddle_between": "the reactants' complex and the products' complex, by descents on the potential, whose saddle is like this one", "imaginary_mode_cm-1": "69i", "enthalpy_over_the_free_reactants_at_298_K_kJ_mol": {"ωB97M-V": 63.7, "PW6B95-D3(BJ)": 60.5, "PBE0-D3(BJ)": 69.4, "r²SCAN-D4": 70.9, "range": "10.4 kJ/mol, 16% of their mean size", "signs": "agree"}, "of_which_zero_point_kJ_mol": 16.5, "entropy_at_298_K_J_mol_K": -284.9, "parting": ["Si–N 2.02 Å, order 0.62", "Si–O 1.84 Å, order 0.70"], "forming": ["Si–O 1.90 Å, order 0.60", "Si–N 1.85 Å, order 0.80"], "charge_on_the_first_reactants_atoms_e": 0.18, "structure_Å": "C 0.00 0.00 0.00; H -0.14 0.20 1.08; H 0.17 0.97 -0.49; H 0.92 -0.60 -0.11; N -1.14 -0.69 -0.57; C -1.39 -1.95 0.09; H -1.56 -1.82 1.17; H -2.26 -2.46 -0.33; H -0.53 -2.64 -0.03; Si -2.24 0.04 -1.68; C -4.00 0.18 -0.97; H -4.37 -0.77 -0.54; H -4.05 0.95 -0.18; H -4.72 0.47 -1.75; C -1.91 1.92 -1.65; H -0.96 2.30 -2.03; H -2.72 2.44 -2.20; H -2.00 2.24 -0.60; N -1.28 -0.18 -3.44; C -1.88 0.68 -4.49; H -1.50 0.40 -5.48; H -1.63 1.73 -4.30; H -2.97 0.57 -4.49; C 0.17 0.08 -3.35; H 0.63 -0.64 -2.66; H 0.64 -0.02 -4.33; H 0.34 1.10 -2.96; O -2.89 -1.51 -2.56; H -3.41 -2.17 -2.10; Si -1.65 -1.95 -3.85; O -2.87 -2.29 -4.92; Si -4.51 -2.25 -4.85; H -5.01 -0.86 -4.71; H -5.03 -2.82 -6.12; H -5.02 -3.05 -3.71; O -0.43 -2.05 -5.03; Si -0.51 -2.55 -6.58; H -1.11 -3.90 -6.71; H 0.88 -2.59 -7.11; H -1.29 -1.59 -7.41; O -1.07 -3.14 -2.88; Si 0.33 -3.99 -3.05; H 1.52 -3.10 -2.98; H 0.37 -4.77 -4.32; H 0.39 -4.94 -1.91"}], "lowest_complexes_found": [{"what": "the reactants' complex", "enthalpy_over_the_free_reactants_at_298_K_kJ_mol": {"ωB97M-V": -50.8, "PW6B95-D3(BJ)": -48.7, "PBE0-D3(BJ)": -53.9, "r²SCAN-D4": -53.5, "range": "5.2 kJ/mol, 10% of their mean size", "signs": "agree"}, "entropy_at_298_K_J_mol_K": -213.6, "parting": ["Si–N 1.77 Å, order 0.91", "Si–O 1.61 Å, order 1.32"], "forming": ["Si–O 3.55 Å, order 0.04", "Si–N 3.77 Å, order 0.00"], "other_bonds_between_the_two": ["N–H 1.68 Å, order 0.14"], "charge_on_the_first_reactants_atoms_e": 0.18}]}], "rates": {"°C": [100, 200, 300, 400], "log10_rate_constant_cm3_per_molecule_and_s": {"ωB97M-V": [-30.0, -27.8, -26.2, -25.1], "PW6B95-D3(BJ)": [-29.6, -27.4, -25.9, -24.8], "PBE0-D3(BJ)": [-30.8, -28.4, -26.7, -25.5], "r²SCAN-D4": [-31.0, -28.6, -26.9, -25.6], "range": [1.4, 1.2, 1.0, 0.8]}, "ωB97M-V_log10_chance_per_collision": [-20.4, -18.2, -16.7, -15.6], "ωB97M-V_limited_at_300_°C_by": "a saddle", "ωB97M-V_tunnelling_factor_at_the_highest_saddle": [1.0, 1.0, 1.0, 1.0]}, "run_times": ["search over shapes, conformers and spins, with the learned potential OrbMol-v2, 2 runs (25 to 27 atoms): 79 to 131 s each on 16 vCPUs (AMD EPYC, Intel Xeon).", "ωB97X-D3(BJ) relaxations and vibrations, and single points in four functionals, in PySCF, 2 runs (20 to 27 atoms): 753 to 2,065 s each on 8 vCPUs (AMD EPYC).", "search over shapes, conformers and spins, with the learned potential OrbMol-v2, 2 runs (18 to 20 atoms): 69 to 70 s each on 4 vCPUs (AMD EPYC, Intel Xeon).", "ωB97X-D3(BJ) relaxations and vibrations, and single points in four functionals, in PySCF, 2 runs (18 to 25 atoms): 841 to 3,563 s each on 16 vCPUs (AMD EPYC).", "search for a reaction's path, with the learned potential OrbMol-v2 (45 atoms): 3,646 s on 16 vCPUs (AMD EPYC).", "ωB97X-D3(BJ) saddle search and vibrations, and single points in four functionals, in PySCF (45 atoms): 13,496 s on 32 vCPUs (Intel Xeon).", "ωB97X-D3(BJ) relaxation of a complex, its vibrations, and single points in four functionals, in PySCF (45 atoms): 20,056 s on 32 vCPUs (AMD EPYC).", "search for a reaction's path, with the learned potential OrbMol-v2 (45 atoms): 2,449 s on 32 vCPUs (AMD EPYC)."]}